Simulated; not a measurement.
{"film": "amorphous In–Ga oxide (In:Ga = 1:1)", "defect": "one F in place of an O", "series": "F atoms in place of O in amorphous In–Ga oxide (In:Ga = 1:1), from site to site", "method": "Plane-wave PAW DFT in our DFT code, at the one k-point (¼, ¼, ¼) and at the film's own fixed lattice. r²SCAN found the structures, with the middle of a smooth cutoff at 330 eV in the searches and then at 540 eV. HSE06, DD-PBE0 and HISS are single points at those structures, at 510 eV. DD-PBE0 has 1/ε∞ = 0.275 of exact exchange, by the film's calculated ε∞, and HISS is a double range-separated hybrid. An even number of electrons was relaxed without spin, and then tested for a lower magnetic state in r²SCAN, but not in the hybrids. \"HSE06, relaxed\" is no single point, but has each structure converged again in HSE06. At each charge DFT relaxed starting structures about the site. Where a first round of those gave a form of the wanted sort, with an even number of electrons, a learned potential proposed more. The lowest form of that sort was taken, which needn't be the lowest in the cell. Where hops were searched, it then settled, step by step, into any lower minimum that it reaches with its charge kept, either over less than 0.2 eV or, if that minimum is no hop away, by a way no higher than its lowest hop. The film wasn't annealed about it. At +1 it's the ion F⁻ at the chosen O's site, or within 2.5 Å of it. At −1, r²SCAN searched for a form that traps two further electrons on metals, of which one lies within 4.2 Å of that site or of the ion. Where there is none, or the level (+1/−1) lies over the conduction edge, it's a shallow donor as far as this search shows, and any such trap is at most metastable. Its starts had the ion at or beside its site, so that form and level are for an ion that has had no time to diffuse away. Parting into a neutral vacancy and a distant ion is often lower, and is estimated apart, where both were calculated. That adds the vacancy's formation energy to that of the added ion that is its cell's lowest in r²SCAN, with no interaction or barrier. Charge 0 wasn't searched, since all three traps of one electron that we tested gave it to the band in a larger cell. A hop moves the defect by over 1.5 Å, or changes which anions are bonded to each other. It keeps its charge all the way, and in r²SCAN has a barrier back of at least 0.15 eV. Ways on which the charge leaves for a band weren't aimed at, and don't count. A move of under 2.5 Å counts only if the ion both loses a metal and gains one. Changing places with an O was hardly searched. A hop may only cross the void that it's in, and leaving that can take several times as much, so the lowest doesn't show how mobile it is. Its hops were aimed at places between the film's atoms. Most leave its own site vacant, though an O may move in. Those by way of a second vacancy, which may be far lower, weren't searched. A hop's barrier is r²SCAN's highest saddle over the start, with no zero-point energy or correction for images. Where it has several, those within 0.1 eV of that one were tested too, and some lower ones, as where its prefactor is large. Its rate adds the waiting time over any of them that lengthens the wait by a quarter or more in some method. An untested one may still be the slowest. A rate is along that one way, and counts no time in any minimum but the start. A hop's end may fall further. A single hop may be undone, so these aren't the activation energies of diffusion. Climbing-image nudged elastic bands (NEBs) ran towards the likeliest neighbouring minima. A saddle was sought at each hump, and any that converged was relaxed down both sides, until saddles, or NEBs with no hump, joined the two ends, or a few rounds had run. The lowest hops found are given, with each sort of end in turn. Rates are from harmonic transition-state theory with quantum modes and no thermal expansion, times Skodje and Truhlar's tunnelling factor for a parabolic barrier. A prefactor is one saddle's rate divided by exp(−barrier/kT), so it includes the zero-point energy, which the barrier leaves out. Every method's rate has r²SCAN's prefactor, in which any other mode within 15 cm⁻¹ of zero counts as 15. The modes are the whole cell's, at the lower cutoff. Structures and charges are r²SCAN's. A way that was still unjoined after a few rounds of NEBs was dropped, unless those put it under every joined hop, in which case more were run. In, Ga and Zn count as bonded to O, F or N within 2.65, 2.35 and 2.5 Å, and to Cl within 0.35 more. Two anions are bonded within 2.1 Å, or 2.3 with Cl. A metal's count of O leaves out an added O₂. Its bond to O is broken or made if it passes that length by 0.15 Å on both sides.", "film's_making": "The film is modelled by 8 cubic, periodic and stoichiometric cells of 180 atoms, with no surface and no hydrogen of their own. A learned potential cooled each from a melt, at 10 K/ps from 1,900 to 700 K, at no pressure. r²SCAN relaxed the cells to zero pressure, though a cube keeps a shear stress of about 1 GPa, and aged them: it put a vacancy (neutral, and +2) or a proton at each O, or a hydride beside each metal atom, relaxed, undid that and relaxed again, and kept any form that was over 0.04 eV lower with no O–O or metal–metal bond. A wider search can still find lower ones. A sputtered or ALD film isn't made so, and its structure may differ.", "known_errors": "At 14 sites of seven such defects in two compositions, r²SCAN's search was repeated with about twice the starts and paths. Two, of F and Cl in an O's place, found lower starts and hadn't ended. Of the others' 14 lowest barriers, eight stayed within 0.05 eV, and six fell, by 3 to 23%, so a lower hop is often missed. Converged again in cells four times as large, in r²SCAN at the lower cutoff, 13 barriers moved by 0.06 eV (root mean square; 4% of their mean), and one of them by about 20%. Another, which moves 26 atoms, didn't converge there. At the same structures, 94 r²SCAN barriers, none of them O₂'s, differed in VASP by 0.05 eV (root mean square; 4% of their mean), and the oxide ion's by 9%. Against the RPA at the same structures, 131 barriers of F, Cl, N₂ and the oxide ion differed by 8% in r²SCAN, 4% in HSE06, 5% in DD-PBE0 and 14% in HISS (root mean squares, over their mean of 1.3 eV). These defects' prefactors weren't tested, and nor was the harmonic approximation.", "lab_check": "We know of no measured barrier or rate that is surely this defect's, so these values are unchecked.", "cell": {"atoms": "In36 Ga36 O108", "side_Å": 13.26, "film's_density_g/cm³": 6.02}, "site": "cell 7, site 87 (InGa2), an O that was chosen at random, apart from its cell's others", "charges": [{"charge": "+1", "start": {"it_is": "a fluoride ion", "its_anions": [{"atom": "F", "its_metals_(and_how_many_O_each_has)": "Ga at 1.87 Å (3 O), In at 2.14 Å (4 O)", "Bader_charge_e": -0.79}]}, "search": "36 relaxations at neighbouring places, 20 NEBs and 13 saddles, some of which may be the same", "hops": [{"hop": "F moves to another place", "its_move_Å": 4.77, "its_metals": {"kept": "In", "lost": "Ga", "gained": "In2"}, "from_its_site_at_the_start_and_the_end_Å": [0.4, 5.0], "an_O_ends_within_1_Å_of_where_it_was": false, "saddles_on_the_way": 2, "film's_change": {"furthest_move": "F by 4.77 Å", "move_over_0.5_Å": "1 F, 1 In and 2 O", "bonds_broken": "1 In–O and 1 Ga–O", "bonds_made": "1 In–O and 1 Ga–O"}, "saddle": {"its_unstable_mode_moves_most": "F", "its_anions": [{"atom": "F", "its_metals_(and_how_many_O_each_has)": "In at 2.04 Å (4 O), Ga at 2.06 Å (4 O), In at 2.35 Å (5 O)", "Bader_charge_e": -0.81}], "atoms_within_3.5_Å_of_the_moving_F_xyz": "F 0.00 0.00 0.00; In -0.03 -2.01 0.35; Ga -0.30 1.95 0.58; In 2.21 0.25 -0.75; O 1.13 2.00 -0.55; O -2.07 1.18 0.73; O 2.05 -1.49 0.41; O -1.97 -1.65 -0.44; Ga -2.69 0.18 -0.80; O 1.20 -0.08 -2.69; O -0.08 1.95 2.43; O -0.43 -2.05 2.39", "imaginary_wavenumber_cm⁻¹": 90}, "end": {"it_is": "a fluoride ion", "its_anions": [{"atom": "F", "its_metals_(and_how_many_O_each_has)": "In at 2.09 Å (5 O), In at 2.24 Å (5 O), In at 2.36 Å (5 O)", "Bader_charge_e": -0.8}]}, "end_over_the_start_eV": {"r²SCAN": 2.04, "HSE06": 2.25, "DD-PBE0": 2.27, "HISS": 2.47, "HSE06, relaxed": 2.21}, "barrier_eV": {"r²SCAN": 2.6, "HSE06": 2.71, "DD-PBE0": 2.73, "HISS": 2.89, "HSE06, relaxed": 2.7}, "barrier's_range_across_methods": {"eV": 0.29, "percent_of_their_mean": 11}, "zero-point_change_eV": -0.03, "rates": {"100 °C": {"prefactor_THz": 15.0, "log10_of_the_rate_per_second": {"r²SCAN": -21.9, "HSE06": -23.4, "DD-PBE0": -23.6, "HISS": -25.9, "HSE06, relaxed": -23.3}, "range_in_decades": 3.9}, "250 °C": {"prefactor_THz": 14.0, "log10_of_the_rate_per_second": {"r²SCAN": -11.9, "HSE06": -13.0, "DD-PBE0": -13.1, "HISS": -14.7, "HSE06, relaxed": -12.9}, "range_in_decades": 2.8}, "400 °C": {"prefactor_THz": 13.0, "log10_of_the_rate_per_second": {"r²SCAN": -6.3, "HSE06": -7.2, "DD-PBE0": -7.3, "HISS": -8.5, "HSE06, relaxed": -7.1}, "range_in_decades": 2.2}}}], "barriers_of_the_other_hops_that_were_found,_in_r²SCAN_at_the_lower_cutoff_eV": [3.15, 3.59, 3.63], "notes": ["While its hops were searched, it settled 0.05 eV under the first search's lowest form, in r²SCAN, and they start from there.", "r²SCAN's search also met a minimum 0.27 eV under the start, with the defect 2.9 Å away and 5 of the atoms moved by over 0.5 Å."]}], "note_on_the_runs": "A run of rough relaxations has up to four, with the time of all and the steps of the longest.", "run_times": ["rough r²SCAN relaxations of a search, in our DFT code, 10 runs (180 atoms): 266 to 2,420 s each on 4 vCPUs (AMD EPYC, Intel Xeon).", "rough r²SCAN bands, with their saddles and descents, in our DFT code, 20 runs (180 atoms): 246 to 4,761 s each on 4 vCPUs (AMD EPYC, Intel Xeon).", "r²SCAN saddle search and single point, in our DFT code (180 atoms): 302 s on 8 vCPUs (Intel Xeon).", "single points in HSE06, DD-PBE0, HISS, with the search for lower states, in our DFT code, 2 runs (180 atoms): 44 to 49 s each on one H100.", "HSE06 saddle search and single point, in our DFT code (180 atoms): 33 s on one H100.", "r²SCAN relaxation and single point, in our DFT code (180 atoms): 521 s on 8 vCPUs (Intel Xeon).", "HSE06 relaxation and single point, in our DFT code (180 atoms): 28 s on one H100.", "the whole cell's rough r²SCAN force constants, by finite differences, in our DFT code, 2 runs (180 atoms): 248 to 251 s each on one H100."]}